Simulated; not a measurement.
{"material": "Immm RbO(001) on Pnma SrZnO₂(001)", "family": "junctions of semiconductors and insulators", "design": {"substrate": "SrZnO2", "film": "RbO", "fit": 1}, "method": "One abrupt interface between two stoichiometric slabs in vacuum, at 0 K, with the film strained to the substrate. Indices are on the axes of each space group's standard setting. Each crystal was relaxed beforehand in r²SCAN+rVV10 in VASP. The learned potential PET-MAD ranked its faces and endings, and with D3 chose the arrangement, and but for magnetic metals and some other magnets set the film's thinning and inner displacements and each slab's far face, which DFT holds as they are. r²SCAN+rVV10 in our DFT code (PAW, 480 eV, dipole correction) relaxed up to 6 Å on each side of the interface, and the same atoms of each slab alone, for up to three pairs of endings. The values are those of the pair with the highest work of separation less the cost of its two cuts, which is the potential's less what the bare slabs gain in DFT. Band edges are those of the unstrained bulk crystals in HSE06, plus any spin–orbit shift from r²SCAN in VASP, lined up by the atoms' potentials in each slab's middle, and followed to the interface along any field there.", "check_against_measurements": {"summary": "The valence offsets were compared with published measurements on 103 pairs, whatever face was measured, and the conduction offsets on 40, many of them derived from measured gaps. They were 0.91 and 0.93 eV off (root mean square). Half of the valence offsets were within 0.38 eV, but 19 missed by over 1 eV, and the worst by 3.9 eV. Sorted afterwards, those with a face that is said to be made neutral by a partly filled plane, or with a warning of a field, did no better than predicting no change, and those with a gap of over 6 eV were about 1.2 eV off. The work and the dipole are unchecked. About a fifth of the library was added after this comparison: most of its magnets, ordered alloys and semimetals, every crystal of over 24 atoms, and those with Pr, Nd or a noble gas.", "properties": {"valence offset": {"bar": "missed, with a mean error in a change of 0.92 eV, against a bar of 0.35 and 1.76 for predicting no change", "least_change_taken_as_resolved": "0.95 eV"}, "conduction offset": {"bar": "missed, with a mean error in a change of 0.70 eV, against a bar of 0.35 and 1.42 for predicting no change", "least_change_taken_as_resolved": "0.95 eV"}}}, "known_limit": "Our DFT code often warns that a k-mesh, which is shifted off Γ, lacks the crystal's symmetry. For 107 bulk crystals with that warning, the HSE06 gaps were within 0.1 eV of VASP's. Its effect on the slabs is untested.", "warnings": ["Nothing tests how far the two crystals would react in time, or whether this interface could be grown. Other faces, endings or oxygen contents can give very different values."], "caution": "Some of these results are doubtful; see the notes after them.", "substrate": {"formula": "SrZnO2", "space_group": "Pnma", "lattice_lengths_A": [5.791, 3.333, 11.318], "face": "(001)", "cells_in_the_ending": 1, "outer_planes_before_relaxing": "O, SrZn at 1.0 Å, O₂ at 2.4 Å", "on_the_relaxed_bare_face": "each element's outermost atom lies at a depth of 0.0 Å for O, 0.7 Å for Zn and 1.0 Å for Sr", "hse06_gap_eV": 3.86, "r2scan_rvv10_gap_without_spin_orbit_coupling_eV": 2.74, "spin_orbit_coupling_included": true, "bare_ionisation_energy_eV": 6.43, "bare_electron_affinity_eV": 2.57}, "film": {"formula": "RbO", "space_group": "Immm", "lattice_lengths_A": [4.14, 5.951, 7.025], "face": "(001)", "cells_in_the_ending": 1, "outer_planes_before_relaxing": "Rb, O₂ at 1.7 Å (the cut goes through a plane of Rb₂, and leaves it partly filled, with Rb)", "on_the_relaxed_bare_face": "each element's outermost atom lies at a depth of 0.0 Å for Rb and 1.5 Å for O", "note": "The lattice lengths are the unstrained crystal's, and the bare levels the strained film's.", "hse06_gap_eV": 3.5, "r2scan_rvv10_gap_without_spin_orbit_coupling_eV": 2.21, "spin_orbit_coupling_included": true, "bare_ionisation_energy_eV": 2.15, "bare_electron_affinity_eV": -1.35}, "fit": "4 cells of RbO(001) on 5 of SrZnO₂(001), with [010] along [100], in 96.5 Å² and 256 atoms; the film is strained by +0.6% and −2.7% in the plane and +1.1% along its normal", "values": {"valence_offset_eV": 2.56, "conduction_offset_eV": 2.2, "work_of_separation_J_per_m2": 0.39, "shortest_distance_across_A": 2.83, "interface_dipole_eV": -1.72, "alignment": "staggered (type II), with the lower conduction edge in SrZnO₂ and the higher valence edge in RbO"}, "standard_errors": {}, "definitions": {"valence_offset_eV": "The film's valence edge less the substrate's.", "conduction_offset_eV": "The film's conduction edge less the substrate's.", "work_of_separation_J_per_m2": "The energy to part the interface into two relaxed slabs, with the film still strained.", "shortest_distance_across_A": "The shortest distance between an atom of the substrate and one of the film.", "interface_dipole_eV": "How far joining raises the film's levels against the substrate's, from where a common vacuum level puts them."}, "search": ["the learned potential PET-MAD, with D3's dispersion, relaxed 32 placings, and has a work of separation of 0.59 J/m² for this one", "SrZnO₂ ends, before relaxing and in one cell of its face, in O, SrZn at 1.0 Å, O₂ at 2.4 Å", "RbO ends, before relaxing and in one cell of its face, in Rb, O₂ at 1.7 Å (the cut goes through a plane of Rb₂, and leaves it partly filled, with Rb)"], "other_endings": [], "bonding": "shortest distance across 2.83 Å (Rb–O, the film's atom first); contacts within 1.17 times their covalent radii and 0.7 Å of both atoms' shortest: Rb–O 5.2 per nm² at 2.83–3.26 Å, Rb–Zn 2.1 per nm² at 3.48–3.55 Å", "structure": {"cell_A": [[0.0, 5.791, 0.0], [-16.665, 0.0, 0.0], [0.0, 0.0, 60.48]], "symbols": "O Zn Sr O O Sr Zn O O Zn Sr O O Sr Zn O O Zn Sr O O Sr Zn O O Zn Sr O O Sr Zn O O Zn Sr O O Sr Zn O O Zn Sr O O Sr Zn O O Zn Sr O O Sr Zn O O Zn Sr O O Sr Zn O O Zn Sr O O Sr Zn O O Zn Sr O O Sr Zn O O Zn Sr O O Sr Zn O O Zn Sr O O Sr Zn O O Zn Sr O O Sr Zn O O Zn Sr O O Sr Zn O O Zn Sr O O Sr Zn O O Zn Sr O O Sr Zn O O Zn Sr O O Sr Zn O O Zn Sr O O Sr Zn O O Zn Sr O O Sr Zn O O Zn Sr O O Sr Zn O Rb O O Rb Rb O O Rb Rb O O Rb Rb O O Rb Rb O O Rb Rb O O Rb Rb O O Rb Rb O O Rb Rb O O Rb Rb O O Rb Rb O O Rb Rb O O Rb Rb O O Rb Rb O O Rb Rb O O Rb Rb O O Rb Rb O O Rb Rb O O Rb Rb O O Rb Rb O O Rb Rb O O Rb Rb O O Rb Rb O O Rb Rb O O Rb", "substrate_atoms": 160, "positions_from_the_learned_potential_A": [[-10.83, 4.41, 7.81], [-12.5, 3.94, 8.51], [-10.83, 0.88, 8.76], [-12.5, 2.44, 9.81], [-12.5, 5.42, 10.13], [-10.83, 3.9, 11.25], [-12.5, 1.1, 11.37], [-10.83, 1.49, 12.35], [-12.5, 4.29, 13.24], [-10.83, 4.61, 14.25], [-12.5, 1.78, 14.27], [-10.83, 0.29, 15.52], [-10.83, 3.19, 15.7], [-12.5, 4.68, 16.95], [-10.83, 1.71, 16.96], [-12.5, 1.39, 17.98], [-10.83, 4.4, 18.89], [-12.5, 4.08, 19.91], [-10.83, 1.11, 19.93], [-12.5, 2.61, 21.18], [-12.5, 5.5, 21.35], [-10.83, 4.01, 22.61], [-12.5, 1.18, 22.62], [-10.83, 1.5, 23.64], [-12.5, 4.32, 24.57], [-10.83, 4.74, 25.5], [-12.5, 1.93, 25.59], [-10.83, 0.41, 26.76], [-10.83, 3.37, 27.08], [-12.5, 4.93, 28.06], [-10.82, 1.87, 28.35], [-12.5, 1.39, 29.12], [-7.5, 4.41, 7.81], [-9.16, 3.94, 8.51], [-7.5, 0.88, 8.76], [-9.17, 2.44, 9.81], [-9.17, 5.42, 10.13], [-7.5, 3.9, 11.25], [-9.16, 1.1, 11.37], [-7.5, 1.49, 12.35], [-9.17, 4.29, 13.24], [-7.5, 4.61, 14.25], [-9.17, 1.78, 14.27], [-7.5, 0.29, 15.52], [-7.5, 3.19, 15.7], [-9.17, 4.68, 16.95], [-7.5, 1.71, 16.96], [-9.17, 1.39, 17.98], [-7.5, 4.4, 18.89], [-9.17, 4.08, 19.91], [-7.5, 1.11, 19.93], [-9.17, 2.61, 21.18], [-9.17, 5.5, 21.35], [-7.5, 4.01, 22.61], [-9.17, 1.18, 22.62], [-7.5, 1.5, 23.64], [-9.16, 4.32, 24.57], [-7.49, 4.74, 25.51], [-9.16, 1.93, 25.58], [-7.49, 0.41, 26.78], [-7.5, 3.37, 27.09], [-9.17, 4.92, 28.09], [-7.48, 1.85, 28.36], [-9.16, 1.39, 29.15], [-4.17, 4.41, 7.81], [-5.83, 3.94, 8.51], [-4.17, 0.88, 8.76], [-5.83, 2.44, 9.81], [-5.83, 5.42, 10.13], [-4.17, 3.9, 11.25], [-5.83, 1.1, 11.37], [-4.16, 1.49, 12.35], [-5.83, 4.29, 13.24], [-4.17, 4.61, 14.25], [-5.83, 1.78, 14.27], [-4.17, 0.29, 15.52], [-4.17, 3.19, 15.7], [-5.83, 4.68, 16.95], [-4.17, 1.71, 16.96], [-5.83, 1.39, 17.98], [-4.17, 4.4, 18.89], [-5.83, 4.08, 19.91], [-4.17, 1.11, 19.93], [-5.83, 2.61, 21.18], [-5.83, 5.5, 21.35], [-4.17, 4.01, 22.61], [-5.83, 1.18, 22.62], [-4.17, 1.5, 23.64], [-5.83, 4.32, 24.57], [-4.17, 4.74, 25.51], [-5.83, 1.92, 25.58], [-4.17, 0.41, 26.78], [-4.17, 3.36, 27.1], [-5.84, 4.91, 28.11], [-4.18, 1.85, 28.35], [-5.83, 1.39, 29.2], [-0.83, 4.41, 7.81], [-2.5, 3.94, 8.51], [-0.83, 0.88, 8.76], [-2.5, 2.44, 9.81], [-2.5, 5.42, 10.13], [-0.83, 3.9, 11.25], [-2.5, 1.1, 11.37], [-0.83, 1.49, 12.35], [-2.5, 4.29, 13.24], [-0.83, 4.61, 14.25], [-2.5, 1.78, 14.27], [-0.83, 0.29, 15.52], [-0.83, 3.19, 15.7], [-2.5, 4.68, 16.95], [-0.83, 1.71, 16.96], [-2.5, 1.39, 17.98], [-0.83, 4.4, 18.89], [-2.5, 4.08, 19.91], [-0.83, 1.11, 19.93], [-2.5, 2.61, 21.18], [-2.5, 5.5, 21.35], [-0.83, 4.01, 22.61], [-2.5, 1.18, 22.62], [-0.83, 1.5, 23.64], [-2.51, 4.32, 24.57], [-0.84, 4.74, 25.5], [-2.51, 1.92, 25.58], [-0.85, 0.41, 26.77], [-0.84, 3.37, 27.09], [-2.5, 4.92, 28.1], [-0.86, 1.86, 28.36], [-2.51, 1.39, 29.18], [-14.16, 4.41, 7.81], [-15.83, 3.94, 8.51], [-14.16, 0.88, 8.76], [-15.83, 2.44, 9.81], [-15.83, 5.42, 10.13], [-14.16, 3.9, 11.25], [-15.83, 1.1, 11.37], [-14.16, 1.49, 12.35], [-15.83, 4.29, 13.24], [-14.16, 4.61, 14.25], [-15.83, 1.78, 14.27], [-14.16, 0.29, 15.52], [-14.16, 3.19, 15.7], [-15.83, 4.68, 16.95], [-14.16, 1.71, 16.96], [-15.83, 1.39, 17.98], [-14.16, 4.4, 18.89], [-15.83, 4.08, 19.91], [-14.16, 1.11, 19.93], [-15.83, 2.61, 21.18], [-15.83, 5.5, 21.35], [-14.16, 4.01, 22.61], [-15.83, 1.18, 22.62], [-14.16, 1.5, 23.64], [-15.84, 4.32, 24.57], [-14.17, 4.74, 25.49], [-15.84, 1.93, 25.59], [-14.17, 0.41, 26.76], [-14.17, 3.37, 27.08], [-15.83, 4.93, 28.07], [-14.17, 1.87, 28.35], [-15.84, 1.39, 29.13], [-10.17, 4.58, 52.67], [-8.09, 3.82, 51.1], [-8.09, 5.33, 51.1], [-10.17, 4.58, 49.37], [-8.08, 1.68, 49.4], [-10.17, 0.93, 47.61], [-10.16, 2.43, 47.62], [-8.08, 1.68, 45.91], [-10.16, 4.58, 45.8], [-8.08, 3.82, 44.08], [-8.08, 5.34, 44.08], [-10.16, 4.58, 42.36], [-8.08, 1.68, 42.25], [-10.16, 0.93, 40.53], [-10.16, 2.44, 40.53], [-8.08, 1.68, 38.81], [-10.16, 4.58, 38.7], [-8.09, 3.83, 37.03], [-8.08, 5.32, 37.03], [-10.16, 4.57, 35.17], [-8.1, 1.69, 35.23], [-6.02, 0.95, 33.56], [-6.02, 2.43, 33.58], [-8.07, 1.7, 31.85], [-14.34, 4.58, 52.67], [-12.26, 3.82, 51.1], [-12.25, 5.33, 51.1], [-14.33, 4.58, 49.37], [-12.25, 1.68, 49.4], [-14.33, 0.93, 47.61], [-14.33, 2.43, 47.62], [-12.25, 1.68, 45.91], [-14.33, 4.58, 45.8], [-12.25, 3.82, 44.08], [-12.25, 5.34, 44.08], [-14.33, 4.58, 42.36], [-12.25, 1.68, 42.25], [-14.33, 0.93, 40.53], [-14.33, 2.44, 40.53], [-12.25, 1.68, 38.81], [-14.33, 4.58, 38.7], [-12.25, 3.82, 37.03], [-12.25, 5.32, 37.02], [-14.34, 4.57, 35.18], [-12.27, 1.68, 35.23], [-10.17, 0.93, 33.54], [-10.17, 2.42, 33.56], [-12.27, 1.69, 31.91], [-1.84, 4.58, 52.67], [-16.42, 3.82, 51.1], [-16.42, 5.33, 51.1], [-1.84, 4.58, 49.37], [-16.41, 1.68, 49.4], [-1.84, 0.93, 47.61], [-1.83, 2.43, 47.62], [-16.41, 1.68, 45.91], [-1.83, 4.58, 45.8], [-16.41, 3.82, 44.08], [-16.41, 5.34, 44.08], [-1.83, 4.58, 42.36], [-16.41, 1.68, 42.25], [-1.83, 0.93, 40.53], [-1.83, 2.44, 40.53], [-16.41, 1.68, 38.81], [-1.83, 4.58, 38.7], [-16.42, 3.83, 37.03], [-16.41, 5.32, 37.03], [-1.85, 4.58, 35.19], [-16.45, 1.68, 35.23], [-14.38, 0.93, 33.55], [-14.37, 2.41, 33.56], [-16.49, 1.69, 31.89], [-6.01, 4.58, 52.67], [-3.92, 3.82, 51.1], [-3.92, 5.33, 51.1], [-6.0, 4.58, 49.37], [-3.92, 1.68, 49.4], [-6.0, 0.93, 47.61], [-6.0, 2.43, 47.62], [-3.91, 1.68, 45.91], [-6.0, 4.58, 45.8], [-3.91, 3.82, 44.08], [-3.91, 5.34, 44.08], [-6.0, 4.58, 42.36], [-3.91, 1.68, 42.25], [-6.0, 0.93, 40.53], [-6.0, 2.44, 40.53], [-3.91, 1.68, 38.81], [-6.0, 4.58, 38.7], [-3.92, 3.83, 37.04], [-3.92, 5.33, 37.04], [-6.0, 4.59, 35.19], [-3.95, 1.68, 35.24], [-1.9, 0.94, 33.56], [-1.89, 2.43, 33.58], [-3.97, 1.75, 31.83]], "relaxed_positions_A": [[-10.83, 4.41, 7.81], [-12.5, 3.94, 8.51], [-10.83, 0.88, 8.76], [-12.5, 2.44, 9.81], [-12.5, 5.42, 10.13], [-10.83, 3.9, 11.25], [-12.5, 1.1, 11.37], [-10.83, 1.49, 12.35], [-12.5, 4.29, 13.24], [-10.83, 4.61, 14.25], [-12.5, 1.78, 14.27], [-10.83, 0.29, 15.52], [-10.83, 3.19, 15.7], [-12.5, 4.68, 16.95], [-10.83, 1.71, 16.96], [-12.5, 1.39, 17.98], [-10.83, 4.4, 18.89], [-12.5, 4.08, 19.91], [-10.83, 1.11, 19.93], [-12.5, 2.61, 21.18], [-12.5, 5.5, 21.35], [-10.83, 4.01, 22.61], [-12.5, 1.18, 22.62], [-10.83, 1.5, 23.64], [-12.5, 4.29, 24.54], [-10.83, 4.7, 25.51], [-12.5, 1.9, 25.61], [-10.82, 0.38, 26.76], [-10.82, 3.35, 27.07], [-12.5, 4.89, 28.11], [-10.81, 1.85, 28.37], [-12.49, 1.36, 29.1], [-7.5, 4.41, 7.81], [-9.16, 3.94, 8.51], [-7.5, 0.88, 8.76], [-9.17, 2.44, 9.81], [-9.17, 5.42, 10.13], [-7.5, 3.9, 11.25], [-9.16, 1.1, 11.37], [-7.5, 1.49, 12.35], [-9.17, 4.29, 13.24], [-7.5, 4.61, 14.25], [-9.17, 1.78, 14.27], [-7.5, 0.29, 15.52], [-7.5, 3.19, 15.7], [-9.17, 4.68, 16.95], [-7.5, 1.71, 16.96], [-9.17, 1.39, 17.98], [-7.5, 4.4, 18.89], [-9.17, 4.08, 19.91], [-7.5, 1.11, 19.93], [-9.17, 2.61, 21.18], [-9.17, 5.5, 21.35], [-7.5, 4.01, 22.61], [-9.17, 1.18, 22.62], [-7.5, 1.5, 23.64], [-9.16, 4.29, 24.54], [-7.49, 4.71, 25.51], [-9.16, 1.9, 25.61], [-7.49, 0.39, 26.76], [-7.49, 3.35, 27.07], [-9.16, 4.9, 28.12], [-7.48, 1.84, 28.36], [-9.15, 1.36, 29.13], [-4.17, 4.41, 7.81], [-5.83, 3.94, 8.51], [-4.17, 0.88, 8.76], [-5.83, 2.44, 9.81], [-5.83, 5.42, 10.13], [-4.17, 3.9, 11.25], [-5.83, 1.1, 11.37], [-4.16, 1.49, 12.35], [-5.83, 4.29, 13.24], [-4.17, 4.61, 14.25], [-5.83, 1.78, 14.27], [-4.17, 0.29, 15.52], [-4.17, 3.19, 15.7], [-5.83, 4.68, 16.95], [-4.17, 1.71, 16.96], [-5.83, 1.39, 17.98], [-4.17, 4.4, 18.89], [-5.83, 4.08, 19.91], [-4.17, 1.11, 19.93], [-5.83, 2.61, 21.18], [-5.83, 5.5, 21.35], [-4.17, 4.01, 22.61], [-5.83, 1.18, 22.62], [-4.17, 1.5, 23.64], [-5.83, 4.3, 24.54], [-4.17, 4.71, 25.51], [-5.83, 1.9, 25.6], [-4.17, 0.39, 26.76], [-4.17, 3.35, 27.07], [-5.83, 4.9, 28.13], [-4.18, 1.84, 28.36], [-5.83, 1.36, 29.17], [-0.83, 4.41, 7.81], [-2.5, 3.94, 8.51], [-0.83, 0.88, 8.76], [-2.5, 2.44, 9.81], [-2.5, 5.42, 10.13], [-0.83, 3.9, 11.25], [-2.5, 1.1, 11.37], [-0.83, 1.49, 12.35], [-2.5, 4.29, 13.24], [-0.83, 4.61, 14.25], [-2.5, 1.78, 14.27], [-0.83, 0.29, 15.52], [-0.83, 3.19, 15.7], [-2.5, 4.68, 16.95], [-0.83, 1.71, 16.96], [-2.5, 1.39, 17.98], [-0.83, 4.4, 18.89], [-2.5, 4.08, 19.91], [-0.83, 1.11, 19.93], [-2.5, 2.61, 21.18], [-2.5, 5.5, 21.35], [-0.83, 4.01, 22.61], [-2.5, 1.18, 22.62], [-0.83, 1.5, 23.64], [-2.5, 4.3, 24.54], [-0.84, 4.71, 25.51], [-2.5, 1.9, 25.6], [-0.85, 0.39, 26.76], [-0.84, 3.35, 27.07], [-2.5, 4.9, 28.13], [-0.86, 1.85, 28.37], [-2.52, 1.36, 29.15], [-14.16, 4.41, 7.81], [-15.83, 3.94, 8.51], [-14.16, 0.88, 8.76], [-15.83, 2.44, 9.81], [-15.83, 5.42, 10.13], [-14.16, 3.9, 11.25], [-15.83, 1.1, 11.37], [-14.16, 1.49, 12.35], [-15.83, 4.29, 13.24], [-14.16, 4.61, 14.25], [-15.83, 1.78, 14.27], [-14.16, 0.29, 15.52], [-14.16, 3.19, 15.7], [-15.83, 4.68, 16.95], [-14.16, 1.71, 16.96], [-15.83, 1.39, 17.98], [-14.16, 4.4, 18.89], [-15.83, 4.08, 19.91], [-14.16, 1.11, 19.93], [-15.83, 2.61, 21.18], [-15.83, 5.5, 21.35], [-14.16, 4.01, 22.61], [-15.83, 1.18, 22.62], [-14.16, 1.5, 23.64], [-15.84, 4.29, 24.54], [-14.17, 4.7, 25.5], [-15.83, 1.9, 25.61], [-14.17, 0.38, 26.76], [-14.17, 3.35, 27.07], [-15.83, 4.9, 28.11], [-14.17, 1.85, 28.37], [-15.85, 1.36, 29.11], [-10.19, 4.57, 52.65], [-8.1, 3.82, 51.08], [-8.1, 5.33, 51.08], [-10.18, 4.57, 49.35], [-8.1, 1.68, 49.38], [-10.18, 0.92, 47.59], [-10.18, 2.43, 47.6], [-8.09, 1.68, 45.89], [-10.18, 4.57, 45.78], [-8.09, 3.82, 44.06], [-8.09, 5.33, 44.06], [-10.18, 4.57, 42.34], [-8.09, 1.68, 42.23], [-10.18, 0.92, 40.51], [-10.18, 2.43, 40.51], [-8.09, 1.68, 38.79], [-10.18, 4.57, 38.68], [-8.09, 3.83, 36.98], [-8.09, 5.32, 36.98], [-10.17, 4.57, 35.15], [-8.1, 1.68, 35.24], [-6.02, 0.94, 33.55], [-6.02, 2.4, 33.53], [-8.09, 1.63, 31.85], [-14.35, 4.57, 52.65], [-12.27, 3.82, 51.08], [-12.27, 5.33, 51.08], [-14.35, 4.57, 49.35], [-12.26, 1.68, 49.38], [-14.35, 0.92, 47.59], [-14.34, 2.43, 47.6], [-12.26, 1.68, 45.89], [-14.34, 4.57, 45.78], [-12.26, 3.82, 44.06], [-12.26, 5.33, 44.06], [-14.34, 4.57, 42.34], [-12.26, 1.68, 42.23], [-14.34, 0.92, 40.51], [-14.34, 2.43, 40.51], [-12.26, 1.68, 38.79], [-14.34, 4.57, 38.68], [-12.26, 3.83, 36.98], [-12.26, 5.32, 36.98], [-14.35, 4.57, 35.16], [-12.27, 1.68, 35.24], [-10.17, 0.94, 33.55], [-10.17, 2.41, 33.54], [-12.27, 1.65, 31.91], [-1.85, 4.57, 52.65], [-16.44, 3.82, 51.08], [-16.43, 5.33, 51.08], [-1.85, 4.57, 49.35], [-16.43, 1.68, 49.38], [-1.85, 0.92, 47.59], [-1.85, 2.43, 47.6], [-16.43, 1.68, 45.89], [-1.84, 4.57, 45.78], [-16.43, 3.82, 44.06], [-16.43, 5.33, 44.06], [-1.84, 4.57, 42.34], [-16.43, 1.68, 42.23], [-1.84, 0.92, 40.51], [-1.84, 2.43, 40.51], [-16.43, 1.68, 38.79], [-1.84, 4.57, 38.68], [-16.43, 3.83, 36.98], [-16.43, 5.32, 36.98], [-1.86, 4.57, 35.15], [-16.45, 1.68, 35.24], [-14.37, 0.94, 33.56], [-14.37, 2.41, 33.54], [-16.46, 1.64, 31.89], [-6.02, 4.57, 52.65], [-3.94, 3.82, 51.08], [-3.94, 5.33, 51.08], [-6.02, 4.57, 49.35], [-3.93, 1.68, 49.38], [-6.02, 0.92, 47.59], [-6.01, 2.43, 47.6], [-3.93, 1.68, 45.89], [-6.01, 4.57, 45.78], [-3.93, 3.82, 44.06], [-3.93, 5.33, 44.06], [-6.01, 4.57, 42.34], [-3.93, 1.68, 42.23], [-6.01, 0.92, 40.51], [-6.01, 2.43, 40.51], [-3.93, 1.68, 38.79], [-6.01, 4.57, 38.68], [-3.93, 3.83, 36.98], [-3.93, 5.32, 36.98], [-6.01, 4.57, 35.15], [-3.95, 1.68, 35.24], [-1.88, 0.94, 33.55], [-1.88, 2.4, 33.53], [-3.95, 1.62, 31.83]], "largest_force_eV_per_A": 0.023}, "notes_on_the_results": {"warnings": ["Alone, the slab of RbO has states deep in its gap, as a face that isn't fully reconstructed does. Its bare levels, the dipole and the work may therefore be far from a real surface's, and so may the line-up where the crystals hardly bond."]}, "run_times": ["structure search with the learned potential PET-MAD and D3 (256 atoms): 381 s on 16 vCPUs (AMD EPYC).", "r²SCAN+rVV10 potentials and edges of a bulk crystal in our DFT code, 2 runs (4 to 16 atoms): 5 to 10 s each on 16 vCPUs (AMD EPYC, Intel Xeon).", "HSE06 band edges of a bulk crystal in our DFT code, 2 runs (4 to 16 atoms): 6 to 8 s each on 16 vCPUs (AMD EPYC).", "r²SCAN+rVV10 relaxation of a slab in our DFT code (256 atoms): 9,238 s on 60 vCPUs (Intel Xeon).", "r²SCAN+rVV10 single point of a slab in our DFT code (256 atoms): 3,342 s on 60 vCPUs (Intel Xeon).", "r²SCAN+rVV10 relaxation of a slab in our DFT code (160 atoms): 406 s on 16 vCPUs (Intel Xeon).", "r²SCAN+rVV10 single point of a slab in our DFT code (160 atoms): 507 s on 16 vCPUs (Intel Xeon).", "r²SCAN+rVV10 relaxation of a slab in our DFT code (96 atoms): 758 s on 16 vCPUs (AMD EPYC).", "r²SCAN+rVV10 single point of a slab in our DFT code (96 atoms): 480 s on 16 vCPUs (Intel Xeon)."]}